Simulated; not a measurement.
{"property": "local vibrational modes of a defect", "host": "4H-SiC", "formula": "SiC", "defect": "an interstitial F", "symbol": "F_i", "charge": "+1", "space_group_of_the_host": "P6_3mc", "series": ["Local modes of an interstitial atom in 4H-SiC", "Local modes of F_i in 4H-SiC, by charge", "Local modes of F_i(+1) across hosts"], "method": "Every value is calculated by DFT, and not measured, in the plane-wave PAW program VASP 6.6.1, and is in the meta-GGA r²SCAN unless it's under another method's name. The cell has 96 sites, on the lattice of r²SCAN in our DFT code, with one mean-value k-point, a cutoff of 500 eV and the PAW files C_GW_new, F_GW_new and Si. Its charge has a uniform background, and its forces no correction for that. Each run began with a rough one in PBEsol, from neutral atoms, whose mismatch in charge can set off a BRMIX warning there. The form and spin that it starts from were the lowest at this charge in HSE06, in a search of many sites, shapes and spins in our DFT code, on an earlier build, in which this charge is stable for some Fermi levels. That leaves out states whose carrier spreads into the host's bands. Such a search misses a lower form in about 4% of cases. r²SCAN relaxed that start, and moved the light atom (F#1) by ±0.02 Å along three axes. The other force constants began as the perfect supercell's in r²SCAN, with guessed springs for new bonds. Those that a local mode needs were then calculated, by further moves along it, until at least 95% of it lay along calculated moves. That analysis is by our own code. To compare methods, the screened hybrid HSE06 and the GGAs PBEsol and RPBE were each set to relax the defect in that cell, and to move one light atom there along its stiffest axis. All keep that one lattice. Each method's own would change its values. There is no dispersion term, spin–orbit coupling, temperature or zero-point expansion of the lattice.", "lab_check": "For modes of heavier atoms, r²SCAN passed a check against 45 measured lines in semiconductors, with none in an oxide. It found no mode for one. Its harmonic values of the rest were 2.0% off on average and 9% at worst, and its changes between defects in one host were 8% off, with the right sign in 269 of the 270 that were over 3%. HSE06 was about 2% off, and PBEsol and RPBE 3 to 4% too low. Over both H and heavier atoms, 45 isotope shifts were 4.6% off. Most of the measured lines were read in abstracts, reviews and tables, and no mode in a gap of the host's bands was among them.", "known_error": "In 95 defects in oxides, nitrides and other crystals with wide gaps, a cell of about twice this size changed local modes by 0.5% on average and 2.6% at most, but for one that relaxed otherwise. A 2×2×2 k-mesh changed those of about 120 defects by 0.2% on average and 3% at most. Harder PAW files at 950 eV changed 115 defects' modes by 0.5% on average and 7% at most. Moving every atom changed three defects' by at most 0.2%. A mode near a band's edge can count as local in one cell and not in another, and one can be missed if it's weakly localised, above all in a gap, or if it lies mostly on a displaced neighbour. Under 1,000 cm⁻¹ HSE06's values, which come from its forces, are now and then rough. ", "definitions": "A local mode here lies outside the perfect crystal's phonon bands (over 1% above their top, or in a gap and 2.5% clear of them), and has at least 30% of its kinetic energy on the light atoms and their neighbours. The defect's other atoms may have modes of their own, which are given apart, and only where they were calculated and lie over 2% above the bands. The point group is that of the atoms within about 3 Å of the defect, to 0.05 Å. Modes that it makes degenerate are given as one, at their mean, since the cell's shape and its k-points can split them, and can lower the point group too. Wavenumbers are harmonic unless they're called anharmonic, and are for each element's commonest isotope. Whether a mode shows in infrared absorption or Raman scattering isn't calculated. A light atom's force constants and own wavenumbers are with every other atom held, along its three principal axes, and aren't lines of a spectrum. Its quartiles are those of the wavenumbers among which its kinetic energy along that axis is shared once all atoms move. Inside the host's bands these are rough, since they rest mostly on the perfect crystal's force constants, and are no sharp lines. A small v is a vacancy.", "structure_in_r²SCAN": {"shape": "One F lies between the sites, with 1 C at 1.49 Å and 1 Si at 1.68 Å. Of the host's other atoms, these have drawn apart: C–Si from 1.89 to 3.06 Å.", "point_group": "Cs", "atoms_Å": {"F#1": "0.000 0.000 0.000", "C#2": "0.012 0.422 1.428", "Si#3": "0.011 0.385 -1.633"}, "largest_force_left_eV/Å": 0.004}, "electrons_in_r²SCAN": {"net_spin_μB": 0, "least_gap_within_one_spin_at_the_k_point_eV": 2.96, "energies_of_other_net_spins_above_it_unrelaxed_eV": {"2 μB": 2.93}}, "top_of_the_host's_phonon_bands_in_r²SCAN": "956 cm⁻¹, from the force constants of a perfect cell of 160 sites. Those lack the long-range field of the longest longitudinal optical waves, which may lie higher, or in a gap. Without that field a gap among the optical bands can also close, and a mode in it then isn't listed.", "local_modes": "In r²SCAN none was found about F#1, whose motion is shared among the host's own modes, or only weakly localised.", "light_atoms_in_r²SCAN": [{"atom": "F#1", "neighbours_Å": {"C#2": 1.489, "Si#3": 1.677}, "angle_between_them_°": 150, "principal_axes": [{"axis": "0.00 0.05 1.00", "force_constant_eV/Å²": 39.5, "own_wavenumber_cm⁻¹": 752, "quartiles_cm⁻¹": [610, 800, 900]}, {"axis": "0.02 1.00 -0.05", "force_constant_eV/Å²": 6.4, "own_wavenumber_cm⁻¹": 303, "quartiles_cm⁻¹": [190, 190, 320]}, {"axis": "1.00 -0.02 0.00", "force_constant_eV/Å²": 1.76, "own_wavenumber_cm⁻¹": 159, "quartiles_cm⁻¹": [100, 100, 100]}]}], "own_wavenumber_of_F#1_along_its_stiffest_axis": {"by_method_cm⁻¹": {"r²SCAN": 752, "HSE06": 775, "PBEsol": 720, "RPBE": 712, "r²SCAN with harder PAW files at 950 eV": 750}, "methods'_range_as_%_of_their_mean": 8.5}, "bonds_by_method_Å": {"F#1–C#2": {"r²SCAN": 1.489, "HSE06": 1.463, "PBEsol": 1.484, "RPBE": 1.501, "r²SCAN with harder PAW files at 950 eV": 1.489}}, "host_crystal": {"primitive_cell_Å": ["3.0779 0.0000 0.0000", "-1.5390 2.6655 0.0000", "0.0000 0.0000 10.0772"], "supercell_matrices": {"96 sites": [[4, 2, 0], [-2, 2, 0], [1, 2, 1]]}}, "run_times": ["r²SCAN relaxation, force constants and local modes, in VASP, in the small cell (97 atoms): 1,384 s on 16 vCPUs (AMD EPYC).", "HSE06 relaxation and displacements, in VASP, in the small cell (97 atoms): 1,028 s on 32 vCPUs (AMD EPYC).", "PBEsol relaxation and displacements, in VASP, in the small cell (97 atoms): 169 s on 16 vCPUs (AMD EPYC).", "RPBE relaxation and displacements, in VASP, in the small cell (97 atoms): 227 s on 16 vCPUs (Intel Xeon).", "r²SCAN relaxation and displacements, in VASP, in the small cell, with harder PAW files at 950 eV (97 atoms): 5,216 s on 16 vCPUs (AMD EPYC).", "r²SCAN single point at another spin, in VASP, in the small cell (97 atoms): 88 s on 16 vCPUs (AMD EPYC)."]}